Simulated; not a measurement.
{"series": "Adsorption of the compounds MCl5 on hydroxylated β-Ga₂O₃(010), with 5.8 terminal OH and 5.8 bridging OH per nm²", "what_changes": "the central atom M", "about": "These values are gathered from the members' own records, and the series may have further members that aren't given here. A pair of members is compared in the methods that have both. The methods disagree on it if two put it in opposite orders, each by more than any stated margin, and it's otherwise too close to tell if one is within that margin. Signs are counted likewise. A percentage is null where the mean size is within the margin. Agreement between methods doesn't show that they're right.", "quantities": [{"quantity": "adsorption energy, in eV", "methods_and_checks": ["Plane-wave PAW DFT, with one adsorbate in a periodic slab's cell. A learned potential proposed the poses, r²SCAN+rVV10 relaxed the best, and the other functionals took its lowest structure, which they relaxed again on metals and left as it was elsewhere, so another form may be lower in them. Each value is for the lowest structure found in which the adsorbate stays whole, counted from the clean slab and the free adsorbate, and is negative for binding. A member that reacted in every start, or in effect in its lowest structure, is missing. Reactions weren't searched for and no barrier was calculated, so a member with no remark on a lower product may be only metastable too. Members can also differ in their cell, as each one's coverage shows, and unlike surfaces in their slab's thickness and in how fully they're ended."], "members": [{"member": "MoCl5", "note": "0.7 per nm²; Mo bonded to the surface's O at 1.74 Å, hydrogen-bonded, with 1 Mo–Cl bond much stretched, with 2 Ga–O and 1 O–H bonds of the slab opened; counted from a metastable form of the clean slab; the search also met a lower product of a reaction, at -2.67 eV in r²SCAN+rVV10; its class is unchecked against measurements; its own record has a doubt", "r²SCAN+rVV10": -2.56, "rev-vdW-DF2": -2.08, "RPBE-D3": -2.04, "HSE06-D3": -2.67, "ωB97M-V": -2.68}, {"member": "TaCl5", "note": "0.7 per nm²; Ta bonded to the surface's O at 1.87 Å, hydrogen-bonded, with 2 O–H bonds of the slab opened; counted from a metastable form of the clean slab; its class is unchecked against measurements", "r²SCAN+rVV10": -2.25, "rev-vdW-DF2": -1.81, "RPBE-D3": -1.75, "HSE06-D3": -2.36, "ωB97M-V": -2.33}, {"member": "WCl5", "note": "0.7 per nm²; W bonded to the surface's O at 1.76 Å, hydrogen-bonded, with 2 Ga–O and 1 O–H bonds of the slab opened; counted from a metastable form of the clean slab; its class is unchecked against measurements", "r²SCAN+rVV10": -2.64, "rev-vdW-DF2": -2.16, "RPBE-D3": -2.08, "HSE06-D3": -2.74, "ωB97M-V": -2.72}], "agreement": {"margin": 0.05, "all methods": {"on_each_member's_sign": {"agree": 3, "disagree": 0}, "on_each_pair's_order": {"agree": 2, "disagree": 0, "too_close_to_tell": 1}}, "rev-vdW-DF2 against r²SCAN+rVV10": {"on_each_member's_sign": {"agree": 3, "disagree": 0}, "on_each_pair's_order": {"agree": 3, "disagree": 0}, "mean_difference": 0.467, "mean_absolute_difference_as_percent_of_the_mean_size": 18.8, "mean_absolute_difference_in_changes_between_members_as_percent_of_their_mean_size": 10.3}, "RPBE-D3 against r²SCAN+rVV10": {"on_each_member's_sign": {"agree": 3, "disagree": 0}, "on_each_pair's_order": {"agree": 2, "disagree": 0, "too_close_to_tell": 1}, "mean_difference": 0.527, "mean_absolute_difference_as_percent_of_the_mean_size": 21.2, "mean_absolute_difference_in_changes_between_members_as_percent_of_their_mean_size": 15.4}, "HSE06-D3 against r²SCAN+rVV10": {"on_each_member's_sign": {"agree": 3, "disagree": 0}, "on_each_pair's_order": {"agree": 3, "disagree": 0}, "mean_difference": -0.107, "mean_absolute_difference_as_percent_of_the_mean_size": 4.3, "mean_absolute_difference_in_changes_between_members_as_percent_of_their_mean_size": 2.6}, "ωB97M-V against r²SCAN+rVV10": {"on_each_member's_sign": {"agree": 3, "disagree": 0}, "on_each_pair's_order": {"agree": 2, "disagree": 0, "too_close_to_tell": 1}, "mean_difference": -0.0933, "mean_absolute_difference_as_percent_of_the_mean_size": 3.8, "mean_absolute_difference_in_changes_between_members_as_percent_of_their_mean_size": 10.3}}}]}